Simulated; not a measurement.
{"formula": "Sc2Rh5Te", "space_group": "Pbam", "property": "plasma frequency and Fermi velocity", "method": {"name": "r²SCAN", "program": "The DFT code and BoltzTraP2 26.3.1", "known_error": "In our tests on 28 metals, its plasma frequencies missed the measured ones by 13% in the median and were mostly too high, most of all in the magnets Fe and FeSn, at 1.7 and 2.6 times the measured."}, "notes": ["BoltzTraP2 interpolated the bands from 972 irreducible k-points. The sums over the Fermi surface are at 300 K, without spin–orbit coupling. The plasma frequency is Drude's, unscreened. All electrons are taken to have one mean free path λ, which isn't calculated. Correlations that make electrons heavier are left out."], "values": {"plasma_frequency_eV": 2.41, "rms_fermi_velocity_1e5_m_per_s": 2.71, "resistivity_times_mean_free_path_1e-16_ohm_m2": 24.2, "lowest_plasma_frequency_eV": 1.64, "highest_plasma_frequency_eV": 2.71, "resistivity_times_mean_free_path_along_best_axis_1e-16_ohm_m2": 18.8, "resistivity_times_mean_free_path_along_worst_axis_1e-16_ohm_m2": 49.3}, "structure": {"cell": {"a": 5.567, "b": 10.93, "c": 4.098}, "sites": [["Sc", "4g", 0.1801, 0.1428, 0], ["Rh", "2b", 0, 0, 0.5], ["Rh", "4g", 0.2028, 0.3867, 0], ["Rh", "4h", 0.058, 0.7462, 0.5], ["Te", "2d", 0, 0.5, 0.5]], "relaxed_in": "r²SCAN", "starting_structure": "a guess, made by putting other elements into another crystal's structure, and relaxing or resizing it with learned potentials"}, "ground_state": {"method": "r²SCAN", "program": "dft", "energy_above_hull_meV_per_atom": 0, "magnetic_order": "none"}, "notes_on_the_results": {"notes": ["The plasma frequency is 2.71 eV along a, 2.71 along c and 1.64 along b, with a root mean square of 2.41. On their own k-mesh, these sums have 0.47 states per eV and atom at the Fermi level.", "The resistivity times λ is 18.8 × 10⁻¹⁶ Ω m² along c, 19.8 along a and 49.3 along b, with a harmonic mean of 24.2."]}, "run_times": {"this_property": ["r²SCAN single point with band energies, 8 runs (16 atoms, 180 k-points): from 8 s (bands at 64 k-points) to 43 s (bands at 320 k-points) on 16 vCPUs (AMD EPYC), summing to 3.5 min.", "BoltzTraP2, band interpolation and Boltzmann transport, 4 runs (16 atoms, 9 bands): from 3 s (64 irreducible k-points) to 7 s (972 irreducible k-points) on 4 vCPUs (AMD EPYC), summing to 16 s.", "Together these used 58 vCPU-minutes."]}}